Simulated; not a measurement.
{"formula": "RhTe", "space_group": "P2_1/c", "property": "electric field gradients and quadrupole couplings", "method": {"name": "r²SCAN", "program": "dft", "known_error": "In our tests on 74 crystals, 83 quadrupole couplings of various elements lay typically 10% from the measured ones, and within 25% four times in five, though small ones can be far off."}, "notes": ["The gradients are for atoms at rest. Vzz is the tensor's principal value of largest size.", "Spin–orbit coupling is left out, which can move the gradients at and beside Te. In our tests it moved some heavy elements' by next to nothing, and Bi's in Bi₂Se₃ by over half."], "caution": "Some of these results are doubtful; see the notes after them.", "values": {"sites": {"Rh": {"Vzz_1e21_V_per_m2": 2.12, "asymmetry": 0.6, "Vzz_axis": "at 27° to its shortest bond (to Te)"}, "Te": {"Vzz_1e21_V_per_m2": 13.7, "asymmetry": 0.2}}}, "structure": {"cell": {"a": 4.441, "b": 6.552, "c": 5.81, "beta": 104.79}, "sites": [["Rh", "4e", 0.1531, 0.2061, 0.0512], ["Te", "4e", 0.2699, 0.5695, 0.2441]], "relaxed_in": "r²SCAN", "starting_structure": "a guess, made by putting other elements into another crystal's structure, and relaxing or resizing it with learned potentials"}, "ground_state": {"method": "r²SCAN", "program": "dft", "energy_above_hull_meV_per_atom": 0, "magnetic_order": "none"}, "notes_on_the_results": {"notes": ["By Löwdin's projections, Rh's d orbitals hold 8.46 electrons, and dxy + dx²−y² − (dxz + dyz)/2 − dz² is +0.11, with z along the axis of Vzz. These counts move charge from anions to cations, so they compare only between sites with like neighbours, and to about 0.03 electron. A positive imbalance makes Vzz more positive, but uneven p orbitals, which aren't counted, often outweigh it.", "At Te, a coarser mesh of k-points may change the gradient by up to a quarter, or by 0.04 × 10²¹ V/m² where it is small."]}, "run_times": {"this_property": ["r²SCAN single point with electric field gradients, 2 runs (8 atoms): 16 s (1,120 k-points) and 30 s (2,464 k-points) on 16 vCPUs (AMD EPYC).", "r²SCAN single point (8 atoms, 540 k-points): 14 s on 16 vCPUs (AMD EPYC).", "Together these used 16 vCPU-minutes."]}}